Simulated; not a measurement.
{"subject": "a clean grain boundary", "material": "RhAl (CsCl type)", "boundary": "Σ5 (430)/(100)[001] asymmetric tilt boundary", "method": "Plane-wave PAW DFT in our DFT code, at 0 K, without vibrations or spin–orbit coupling. The cell is a periodic bicrystal of 180 atoms, with two equivalent boundaries about 14 Å apart. r²SCAN relaxed its atoms (to 0.01 eV/Å, from a shaken start in place of the program's test for saddles) and its third vector, with the other two held at r²SCAN's bulk lattice. The boundary's energy is the bicrystal's excess over the perfect crystal, on the same k-points in the plane. The work of separation is the energy to part one boundary into two faces in the same repeat, so it has no plastic work and no larger reconstruction. The faces are as the cut leaves them, and may keep part of the boundary. r²SCAN relaxed the faces on a coarser mesh, and their energy is on the bicrystal's. The values in PBEsol and RPBE are single points on r²SCAN's structures, scaled evenly to each method's own bulk volume. The bicrystal's mesh has 40 k-points, a Gaussian smearing of 0.15 eV is extrapolated to none, and the smooth cutoff's middle is 450 eV in r²SCAN, 450 eV in PBEsol and 450 eV in RPBE. The search for lower electronic states was on for these energies.", "search": "Potentials only proposed the structures. 3,178 trials, many with annealing, varied the grains' slide and the boundary's number of atoms, in repeats of up to 2 coincidence cells, at the crystal's own composition. Most ran on the learned potential NEP89, and the learned potential PET-MAD ranked the best. The first two searches, which were independent, ended on the same energy. r²SCAN relaxed 6 candidates, and this is the lowest that ended soundly, or the simplest within 0.003 J/m² plus 0.7% of it. The cut is the weakest that the potential found among 125 flat and wavy ones, with the two weakest compared in r²SCAN.", "lab_check": "Our energies of conducting compounds' boundaries have no lab check, as we found no usable measurement.", "our_tests": "These are of samples from all our crystals. Of 62 boundaries searched again, about three times as long and from other seeds, 4 fell by 3 to 5% in energy and no other by over 1%. In 30, grains 1.7 times as thick changed the energy by 1.3% on average (at most 6.5%), and the excess volume by 0.03 Å (10% of its mean). Relaxing 13 again, with no symmetry and the program's own tolerances and test for saddles, left 12 within 0.5%, while one grain of the other transformed. On six, VASP's r²SCAN was within 3% of our DFT code's in the work of separation, and in the energy within 4%, or 0.003 J/m² for a twin of 0.02.", "doubts": ["Its work of separation is an upper bound, as a larger repeat or a further search may find a weaker cut."], "geometry": {"disorientation_deg": 36.9, "lower_grain's_directions": {"x": "[001]", "y": "[3-40]"}, "r²SCAN_lattice_constants_A": [2.979, 2.979, 2.979], "in_series": ["the misorientation of the (310) twin, on other planes through [001], at 18.4° (the plane's inclination to (310))"]}, "boundary_energy_J_m2": {"r²SCAN": 1.697, "PBEsol": 1.656, "RPBE": 1.444}, "work_of_separation_J_m2": {"r²SCAN": 3.13, "PBEsol": 3.38, "RPBE": 2.57}, "agreement": "The methods agree on the sign of the boundary's energy, and span 15% of r²SCAN's value. The methods agree on the sign of the work of separation, and span 26% of r²SCAN's value.", "r²SCAN_form": {"about": "A bond joins unlike atoms within 3.22 Å, so any between like atoms go uncounted. An atom is disturbed if its nearest shells, of twelve or more atoms, lie, as a root mean square, over a tenth of the shortest bond from their places in either grain. A hole's radius is the distance from its middle to the nearest nucleus. Counts are for one boundary.", "excess_volume_A3_per_A2": 0.48, "repeat_in_coincidence_cells": 2, "repeat's_area_A2": 88.7, "the_boundary's_plane_is": "no mirror or glide plane", "disturbed_atoms_per_nm2": 42.8, "net_bonds_missing_per_nm2": 19.2, "bonds_cut_in_separation_per_nm2": 31.6, "shortest_distances_A": {"bicrystal": {"Al–Al": 2.62, "Al–Rh": 2.43, "Rh–Rh": 2.63}, "bulk": {"Al–Al": 2.98, "Al–Rh": 2.58, "Rh–Rh": 2.98}}, "roomiest_hole's_radius_A": {"bicrystal": 2.17, "bulk": 1.67}}, "r²SCAN_sites": {"about": "The 12 most disturbed of the boundary's unlike sites, and then the bulk's.", "columns": ["element", "height_over_the_boundary_A", "in_each_repeat", "bonds", "shortest_bond_A", "mean_bond_A", "voronoi_volume_A3"], "rows": [["Al", -0.04, 1, 5, 2.43, 2.69, 15.6], ["Al", 0.35, 1, 7, 2.57, 2.69, 15.4], ["Al", 0.34, 1, 7, 2.55, 2.7, 15.7], ["Rh", -0.25, 1, 7, 2.44, 2.73, 15.2], ["Al", -0.05, 1, 7, 2.49, 2.67, 15.1], ["Rh", -0.81, 1, 6, 2.47, 2.52, 13.7], ["Rh", -0.78, 1, 6, 2.48, 2.54, 14.0], ["Al", -0.1, 1, 7, 2.54, 2.67, 15.5], ["Al", 0.59, 1, 6, 2.47, 2.5, 13.6], ["Al", 0.59, 1, 6, 2.48, 2.5, 13.6], ["Rh", 1.94, 1, 6, 2.52, 2.54, 14.2], ["Rh", 1.85, 1, 7, 2.5, 2.56, 14.2], ["Rh", "bulk", null, 8, 2.58, 2.58, 13.2], ["Al", "bulk", null, 8, 2.58, 2.58, 13.2]]}, "r²SCAN_other_forms": [{"repeat_in_coincidence_cells": 2, "boundary_energy_J_m2": 1.709, "excess_volume_A3_per_A2": 0.53}, {"repeat_in_coincidence_cells": 2, "boundary_energy_J_m2": 1.733, "excess_volume_A3_per_A2": 0.48}], "r²SCAN_structure": {"about": "The relaxed bicrystal, in Cartesian Å. One boundary lies at z = 13.89, and the other at about -1.", "cell": [[5.957, 0.0, 0.0], [2.979, 14.893, 0.0], [-0.01, -6.37, 27.776]], "atoms": ["Rh 5.96 8.28 0.07", "Rh 2.98 8.29 0.07", "Al 4.46 10.41 0.56", "Al 7.46 10.40 0.57", "Rh 2.98 12.54 0.69", "Rh 5.96 12.46 0.71", "Al 4.53 14.58 1.03", "Al 7.39 14.57 1.12", "Rh 5.96 1.69 1.16", "Rh 2.98 1.80 1.27", "Al 4.48 3.88 1.56", "Al 1.48 3.88 1.57", "Rh 5.96 5.95 1.93", "Rh 2.98 5.96 1.94", "Al 4.47 7.97 2.16", "Al 7.45 7.97 2.16", "Rh 5.96 10.09 2.55", "Rh 2.98 10.08 2.56", "Al 4.46 12.21 2.79", "Al 7.45 12.21 2.80", "Rh 5.96 -0.60 3.12", "Rh 2.97 -0.60 3.15", "Al 1.48 1.50 3.31", "Al 4.47 1.50 3.32", "Rh 5.96 3.55 3.67", "Rh 2.98 3.56 3.68", "Al 4.47 5.66 3.92", "Al 1.49 5.66 3.92", "Rh 5.96 7.75 4.30", "Rh 2.98 7.75 4.31", "Al 7.44 9.81 4.62", "Al 4.47 9.81 4.62", "Rh 2.98 11.90 4.89", "Rh 5.96 11.90 4.89", "Al 4.47 -0.90 5.20", "Al 1.48 -0.90 5.21", "Rh 5.96 1.19 5.46", "Rh 2.98 1.19 5.46", "Al 4.47 3.28 5.74", "Al 1.49 3.28 5.74", "Rh 5.96 5.36 6.03", "Rh 2.98 5.36 6.03", "Al 7.45 7.45 6.36", "Al 4.47 7.45 6.36", "Rh 5.96 9.53 6.70", "Rh 2.98 9.53 6.70", "Al 4.47 11.62 6.99", "Al 7.44 11.62 6.99", "Rh 2.98 -1.19 7.26", "Rh 5.96 -1.19 7.27", "Al 4.47 0.90 7.52", "Al 1.49 0.90 7.53", "Rh 2.98 2.99 7.83", "Rh 5.96 2.99 7.83", "Al 1.49 5.08 8.10", "Al 4.47 5.08 8.10", "Rh 5.96 7.14 8.42", "Rh 2.98 7.14 8.43", "Al 4.47 9.23 8.81", "Al 7.45 9.23 8.81", "Rh 5.96 11.34 9.05", "Rh 2.98 11.34 9.06", "Al 1.48 -1.50 9.41", "Al 4.47 -1.50 9.42", "Rh 2.99 0.60 9.57", "Rh 5.95 0.60 9.60", "Al 1.48 2.69 9.93", "Al 4.47 2.68 9.94", "Rh 5.96 4.81 10.17", "Rh 2.98 4.80 10.18", "Al 4.47 6.92 10.57", "Al 7.45 6.92 10.57", "Rh 5.96 8.93 10.79", "Rh 2.98 8.94 10.80", "Al 7.46 11.02 11.15", "Al 4.46 11.01 11.16", "Rh 2.98 -1.80 11.46", "Rh 5.96 -1.69 11.56", "Al 1.55 0.33 11.61", "Al 4.41 0.31 11.70", "Rh 2.97 2.44 12.02", "Rh 5.95 2.35 12.04", "Al 1.47 4.49 12.16", "Al 4.48 4.49 12.16", "Rh 5.96 6.60 12.66", "Rh 2.98 6.61 12.66", "Rh 5.97 10.55 13.07", "Rh 2.97 10.62 13.10", "Rh 2.87 0.03 13.64", "Al 4.40 -2.35 13.78", "Al 1.57 -2.44 13.84", "Al 6.14 -0.02 13.85", "Al 4.46 8.64 13.87", "Al 7.46 8.64 13.88", "Al 4.43 2.47 14.23", "Al 1.53 2.52 14.24", "Al 4.47 5.71 14.48", "Al 7.44 5.71 14.48", "Rh 2.98 7.27 15.69", "Rh 5.95 7.27 15.69", "Rh 5.95 -1.65 15.73", "Rh 5.95 10.21 15.74", "Rh 2.97 10.21 15.75", "Rh 2.98 4.18 15.80", "Rh 5.95 4.18 15.80", "Rh 2.97 -1.63 15.82", "Rh 5.95 1.29 15.89", "Rh 2.97 1.27 15.96", "Al 1.48 -3.18 17.14", "Al 4.46 -3.19 17.14", "Al 4.47 8.80 17.16", "Al 7.44 8.80 17.16", "Al 7.44 5.74 17.24", "Al 4.47 5.74 17.24", "Al 4.48 -0.24 17.29", "Al 1.47 -0.24 17.29", "Al 1.49 2.74 17.32", "Al 4.46 2.74 17.32", "Rh 2.97 7.26 18.67", "Rh 5.95 7.26 18.67", "Rh 5.95 10.24 18.73", "Rh 2.97 10.24 18.74", "Rh 5.95 -1.72 18.78", "Rh 2.97 4.26 18.78", "Rh 2.97 -1.72 18.79", "Rh 5.95 4.25 18.79", "Rh 5.95 1.26 18.86", "Rh 2.97 1.27 18.87", "Al 4.46 8.76 20.20", "Al 7.44 8.76 20.20", "Al 7.44 5.77 20.20", "Al 4.46 5.77 20.20", "Al 4.46 -3.19 20.25", "Al 1.48 -3.19 20.25", "Al 1.48 2.75 20.30", "Al 4.46 2.75 20.30", "Al 4.46 -0.24 20.31", "Al 1.49 -0.24 20.31", "Rh 5.95 7.26 21.64", "Rh 2.97 7.26 21.65", "Rh 2.97 4.27 21.72", "Rh 2.97 -4.65 21.72", "Rh 5.95 4.26 21.72", "Rh 5.95 -4.66 21.73", "Rh 5.95 -1.72 21.77", "Rh 2.97 -1.72 21.77", "Rh 5.95 1.26 21.83", "Rh 2.97 1.26 21.83", "Al 4.46 5.78 23.18", "Al 7.44 5.79 23.18", "Al 7.46 8.76 23.21", "Al 4.45 8.76 23.21", "Al 4.46 2.79 23.26", "Al 7.44 2.79 23.27", "Al 4.46 -0.28 23.35", "Al 1.49 -0.28 23.35", "Al 1.49 -3.18 23.36", "Al 4.46 -3.19 23.37", "Rh 5.95 7.25 24.54", "Rh 2.98 7.23 24.61", "Rh 2.97 -4.74 24.68", "Rh 2.97 4.35 24.70", "Rh 5.95 4.34 24.70", "Rh 5.95 -1.69 24.75", "Rh 2.98 -1.69 24.76", "Rh 5.96 -4.72 24.77", "Rh 2.97 1.26 24.81", "Rh 5.95 1.25 24.81", "Al 4.46 2.82 26.02", "Al 7.44 2.82 26.02", "Al 7.39 6.01 26.26", "Al 4.50 6.05 26.28", "Al 1.47 -0.11 26.62", "Al 4.47 -0.12 26.63", "Al 8.75 8.55 26.66", "Al 4.37 -3.93 26.66", "Al 1.55 -4.02 26.72", "Rh 6.05 8.49 26.86", "Rh 5.95 -2.09 27.40", "Rh 2.96 -2.03 27.43"]}, "run_times": ["search for the boundary's low forms, on the learned potential NEP89 (in LAMMPS) and the learned potential PET-MAD, 4 runs: 896 to 1,166 s each on 16 vCPUs (AMD EPYC, Intel Xeon).", "r²SCAN relaxation of the bulk, in our DFT code (2 atoms): 17 s on 16 vCPUs (AMD EPYC).", "r²SCAN relaxation of one form of the boundary, with single points of it and of the perfect crystal, in our DFT code, 3 runs (172 to 180 atoms): 488 to 610 s each on 32 vCPUs (AMD EPYC, Intel Xeon).", "r²SCAN relaxation of one form of the boundary, with single points of it and of the perfect crystal, in our DFT code, 3 runs (84 to 92 atoms): 210 to 252 s each on 16 vCPUs (AMD EPYC, Intel Xeon).", "r²SCAN single points of the bicrystal and the perfect crystal, in our DFT code, 3 runs (172 to 180 atoms): 888 to 1,103 s each on 32 vCPUs (AMD EPYC, Intel Xeon).", "search for the weakest cut, on the learned potential PET-MAD (180 atoms): 186 s on 16 vCPUs (AMD EPYC).", "r²SCAN relaxation and single point of the cleaved cell, in our DFT code, 2 runs (180 atoms): 1,902 to 2,247 s each on 32 vCPUs (AMD EPYC, Intel Xeon).", "PBEsol relaxation of the bulk, in our DFT code (2 atoms): 13 s on 16 vCPUs (AMD EPYC).", "PBEsol single points of the bicrystal and the perfect crystal, in our DFT code (180 atoms): 469 s on 32 vCPUs (AMD EPYC).", "PBEsol single point of the cleaved cell, in our DFT code (180 atoms): 662 s on 32 vCPUs (AMD EPYC).", "RPBE relaxation of the bulk, in our DFT code (2 atoms): 14 s on 16 vCPUs (AMD EPYC).", "RPBE single points of the bicrystal and the perfect crystal, in our DFT code (180 atoms): 563 s on 32 vCPUs (AMD EPYC).", "RPBE single point of the cleaved cell, in our DFT code (180 atoms): 861 s on 32 vCPUs (AMD EPYC)."]}